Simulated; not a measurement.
{"series": "Adsorption of trimethylsilyl compounds, Me3SiX, on Si₀.₅Ge₀.₅(100)-(2×1), with one H on each dimer atom, beyond DFT", "what_changes": "the group X", "about": "These values are gathered from the members' own records, and the series may have further members that aren't given here. A pair of members is compared in the methods that have both. The methods disagree on it if two put it in opposite orders, each by more than any stated margin, and it's otherwise too close to tell if one is within that margin. Signs are counted likewise. A percentage is null where the mean size is within the margin. Agreement between methods doesn't show that they're right.", "quantities": [{"quantity": "adsorption energy, in eV", "methods_and_checks": ["Plane-wave PAW DFT, with one adsorbate in a periodic slab's cell. A learned potential proposed the poses, r²SCAN+rVV10 relaxed the best, and the other functionals took its lowest structure, which they relaxed again on metals and left as it was elsewhere, so another form may be lower in them. Each value is for the lowest structure found in which the adsorbate stays whole, counted from the clean slab and the free adsorbate, and is negative for binding. A member that reacted in every start, or in effect in its lowest structure, is missing. Reactions weren't searched for and no barrier was calculated, so a member with no remark on a lower product may be only metastable too. Members can also differ in their cell, as each one's coverage shows, and unlike surfaces in their slab's thickness and in how fully they're ended. The methods beyond DFT are single points on r²SCAN+rVV10's structures. The RPA takes the whole slab and PBEsol's orbitals, and rSE adds renormalised single excitations. A CCSD(T)-corrected value is RPA+rSE's on the slab, or failing that r²SCAN+rVV10's, plus CCSD(T)'s difference from it on a capped cluster."], "members": [{"member": "SiMe3Cl", "note": "0.8 per nm²; no bond to the surface; in r²SCAN+rVV10 its class is unchecked against measurements; in RPA+rSE its class is unchecked against measurements", "RPA+rSE": -0.33, "RPA": -0.26, "r²SCAN+rVV10": -0.33, "rev-vdW-DF2": -0.32, "RPBE-D3": -0.34, "HSE06-D3": -0.45, "ωB97M-V": -0.41}, {"member": "SiMe3(OMe)", "note": "0.8 per nm²; no bond to the surface; in r²SCAN+rVV10 its class is unchecked against measurements; in RPA+rSE its class is unchecked against measurements", "RPA+rSE": -0.39, "RPA": -0.28, "r²SCAN+rVV10": -0.38, "rev-vdW-DF2": -0.36, "RPBE-D3": -0.36, "HSE06-D3": -0.49, "ωB97M-V": -0.48}, {"member": "SiMe3(NMe2)", "note": "0.8 per nm²; no bond to the surface; in r²SCAN+rVV10 its class is unchecked against measurements; in RPA+rSE its class is unchecked against measurements", "RPA+rSE": -0.46, "RPA": -0.33, "r²SCAN+rVV10": -0.47, "rev-vdW-DF2": -0.46, "RPBE-D3": -0.46, "HSE06-D3": -0.59, "ωB97M-V": -0.54}], "agreement": {"margin": 0.05, "all methods": {"on_each_member's_sign": {"agree": 3, "disagree": 0}, "on_each_pair's_order": {"agree": 1, "disagree": 0, "too_close_to_tell": 2}}, "RPA against RPA+rSE": {"on_each_member's_sign": {"agree": 3, "disagree": 0}, "on_each_pair's_order": {"agree": 1, "disagree": 0, "too_close_to_tell": 2}, "mean_difference": 0.103, "mean_absolute_difference_as_percent_of_the_mean_size": 26.3, "mean_absolute_difference_in_changes_between_members_as_percent_of_their_mean_size": 46.2}, "r²SCAN+rVV10 against RPA+rSE": {"on_each_member's_sign": {"agree": 3, "disagree": 0}, "on_each_pair's_order": {"agree": 2, "disagree": 0, "too_close_to_tell": 1}, "mean_difference": 0.0, "mean_absolute_difference_as_percent_of_the_mean_size": 1.7, "mean_absolute_difference_in_changes_between_members_as_percent_of_their_mean_size": 15.4}, "rev-vdW-DF2 against RPA+rSE": {"on_each_member's_sign": {"agree": 3, "disagree": 0}, "on_each_pair's_order": {"agree": 2, "disagree": 0, "too_close_to_tell": 1}, "mean_difference": 0.0133, "mean_absolute_difference_as_percent_of_the_mean_size": 3.4, "mean_absolute_difference_in_changes_between_members_as_percent_of_their_mean_size": 23.1}, "RPBE-D3 against RPA+rSE": {"on_each_member's_sign": {"agree": 3, "disagree": 0}, "on_each_pair's_order": {"agree": 2, "disagree": 0, "too_close_to_tell": 1}, "mean_difference": 0.00667, "mean_absolute_difference_as_percent_of_the_mean_size": 3.4, "mean_absolute_difference_in_changes_between_members_as_percent_of_their_mean_size": 30.8}, "HSE06-D3 against RPA+rSE": {"on_each_member's_sign": {"agree": 3, "disagree": 0}, "on_each_pair's_order": {"agree": 2, "disagree": 0, "too_close_to_tell": 1}, "mean_difference": -0.117, "mean_absolute_difference_as_percent_of_the_mean_size": 29.7, "mean_absolute_difference_in_changes_between_members_as_percent_of_their_mean_size": 23.1}, "ωB97M-V against RPA+rSE": {"on_each_member's_sign": {"agree": 3, "disagree": 0}, "on_each_pair's_order": {"agree": 3, "disagree": 0}, "mean_difference": -0.0833, "mean_absolute_difference_as_percent_of_the_mean_size": 21.2, "mean_absolute_difference_in_changes_between_members_as_percent_of_their_mean_size": 7.7}}}]}